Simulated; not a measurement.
{"series": "Adsorption of fluorinating gases on TiN(111), with a full layer of O in the places of the next N, and H on one O in three", "what_changes": "the gas", "about": "These values are gathered from the members' own records, and the series may have further members that aren't given here. A pair of members is compared in the methods that have both. The methods disagree on it if two put it in opposite orders, each by more than any stated margin, and it's otherwise too close to tell if one is within that margin. Signs are counted likewise. A percentage is null where the mean size is within the margin. Agreement between methods doesn't show that they're right.", "quantities": [{"quantity": "adsorption energy, in eV", "methods_and_checks": ["Plane-wave PAW DFT, with one adsorbate in a periodic slab's cell. A learned potential proposed the poses, r²SCAN+rVV10 relaxed the best, and the other functionals took its lowest structure, which they relaxed again on metals and left as it was elsewhere, so another form may be lower in them. Each value is for the lowest structure found in which the adsorbate stays whole, counted from the clean slab and the free adsorbate, and is negative for binding. A member that reacted in every start, or in effect in its lowest structure, is missing. Reactions weren't searched for and no barrier was calculated, so a member with no remark on a lower product may be only metastable too. Members can also differ in their cell, as each one's coverage shows, and unlike surfaces in their slab's thickness and in how fully they're ended."], "members": [{"member": "HF", "note": "1.1 per nm²; hydrogen-bonded; its class is unchecked against measurements", "r²SCAN+rVV10": -0.68, "rev-vdW-DF2": -0.62, "vdW-DF2": -0.56}, {"member": "NF3", "note": "1.1 per nm²; no bond to the surface; the search also met a lower product of a reaction, at -3.47 eV in r²SCAN+rVV10; its class is unchecked against measurements", "r²SCAN+rVV10": -0.26, "rev-vdW-DF2": -0.2, "vdW-DF2": -0.23}, {"member": "SF6", "note": "1.1 per nm²; no bond to the surface; the search also met a lower product of a reaction, at -3.95 eV in r²SCAN+rVV10; its class is unchecked against measurements", "r²SCAN+rVV10": -0.3, "rev-vdW-DF2": -0.22}], "agreement": {"margin": 0.05, "all methods": {"on_each_member's_sign": {"agree": 3, "disagree": 0}, "on_each_pair's_order": {"agree": 2, "disagree": 0, "too_close_to_tell": 1}}, "rev-vdW-DF2 against r²SCAN+rVV10": {"on_each_member's_sign": {"agree": 3, "disagree": 0}, "on_each_pair's_order": {"agree": 2, "disagree": 0, "too_close_to_tell": 1}, "mean_difference": 0.0667, "mean_absolute_difference_as_percent_of_the_mean_size": 16.1, "mean_absolute_difference_in_changes_between_members_as_percent_of_their_mean_size": 4.8}, "vdW-DF2 against r²SCAN+rVV10": {"on_each_member's_sign": {"agree": 2, "disagree": 0}, "on_each_pair's_order": {"agree": 1, "disagree": 0}, "mean_difference": 0.075, "mean_absolute_difference_as_percent_of_the_mean_size": 16.0, "mean_absolute_difference_in_changes_between_members_as_percent_of_their_mean_size": 21.4}}}]}